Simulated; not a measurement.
{"material": "P4/ncc Sr₃SiO₅(110) on R-3 MgPdF₆(01-12)", "family": "junctions of semiconductors and insulators", "design": {"substrate": "MgPdF6", "film": "Sr3SiO5", "fit": 1}, "method": "One abrupt interface between two stoichiometric slabs in vacuum, at 0 K, with the film strained to the substrate. Indices are on the axes of each space group's standard setting. Each crystal was relaxed beforehand in r²SCAN+rVV10 in VASP. The learned potential PET-MAD ranked its faces and endings, and with D3 chose the arrangement, and but for magnetic metals and some other magnets set the film's thinning and inner displacements and each slab's far face, which DFT holds as they are. r²SCAN+rVV10 in our DFT code (PAW, 480 eV, dipole correction) relaxed up to 6 Å on each side of the interface, and the same atoms of each slab alone, for up to three pairs of endings. The values are those of the pair with the highest work of separation less the cost of its two cuts, which is the potential's less what the bare slabs gain in DFT. Band edges are those of the unstrained bulk crystals in HSE06, plus any spin–orbit shift from r²SCAN in VASP, lined up by the atoms' potentials in each slab's middle, and followed to the interface along any field there.", "check_against_measurements": {"summary": "The valence offsets were compared with published measurements on 103 pairs, whatever face was measured, and the conduction offsets on 40, many of them derived from measured gaps. They were 0.91 and 0.93 eV off (root mean square). Half of the valence offsets were within 0.38 eV, but 19 missed by over 1 eV, and the worst by 3.9 eV. Sorted afterwards, those with a face that is said to be made neutral by a partly filled plane, or with a warning of a field, did no better than predicting no change, and those with a gap of over 6 eV were about 1.2 eV off. The work and the dipole are unchecked. About a fifth of the library was added after this comparison: most of its magnets, ordered alloys and semimetals, every crystal of over 24 atoms, and those with Pr, Nd or a noble gas.", "properties": {"valence offset": {"bar": "missed, with a mean error in a change of 0.92 eV, against a bar of 0.35 and 1.76 for predicting no change", "least_change_taken_as_resolved": "0.95 eV"}, "conduction offset": {"bar": "missed, with a mean error in a change of 0.70 eV, against a bar of 0.35 and 1.42 for predicting no change", "least_change_taken_as_resolved": "0.95 eV"}}}, "known_limit": "Our DFT code often warns that a k-mesh, which is shifted off Γ, lacks the crystal's symmetry. For 107 bulk crystals with that warning, the HSE06 gaps were within 0.1 eV of VASP's. Its effect on the slabs is untested.", "warnings": ["Only those faces of Sr₃SiO₅ that have small cells were tried, so it may have one of lower energy.", "Nothing tests how far the two crystals would react in time, or whether this interface could be grown. Other faces, endings or oxygen contents can give very different values."], "caution": "Some of these results are doubtful; see the notes after them.", "substrate": {"formula": "MgPdF6", "space_group": "R-3", "lattice_lengths_A": [4.859, 4.859, 13.521], "face": "(01-12)", "cells_in_the_ending": 1, "outer_planes_before_relaxing": "F, F₂ at 1.2 Å, MgPd at 1.8 Å, F₂ at 2.3 Å (the cut goes through a plane of F₂, and leaves it partly filled, with F)", "on_the_relaxed_bare_face": "each element's outermost atom lies at a depth of 0.0 Å for F, 1.7 Å for Pd and 1.9 Å for Mg", "hse06_gap_eV": 4.24, "r2scan_rvv10_gap_without_spin_orbit_coupling_eV": 2.47, "spin_orbit_coupling_included": true, "bare_ionisation_energy_eV": 11.01, "bare_electron_affinity_eV": 6.77}, "film": {"formula": "Sr3SiO5", "space_group": "P4/ncc", "lattice_lengths_A": [6.902, 6.902, 10.787], "face": "(110)", "cells_in_the_ending": 1, "outer_planes_before_relaxing": "Sr, Sr₂O₂ at 0.6 Å, Sr at 1.3 Å, O₄ at 1.8 Å (the cut goes through a plane of Sr₂, and leaves it partly filled, with Sr)", "on_the_relaxed_bare_face": "each element's outermost atom lies at a depth of 0.0 Å for Sr, 0.4 Å for O and 2.8 Å for Si", "note": "The lattice lengths are the unstrained crystal's, and the bare levels the strained film's.", "hse06_gap_eV": 5.61, "r2scan_rvv10_gap_without_spin_orbit_coupling_eV": 4.64, "spin_orbit_coupling_included": true, "bare_ionisation_energy_eV": 3.87, "bare_electron_affinity_eV": -1.74}, "fit": "1 cell of Sr₃SiO₅(110) on 4 of MgPdF₆(01-12), with [1-10] along [2-1-10], in 103.2 Å² and 336 atoms; the film is strained by −0.4% and −1.6% in the plane and +1.0% along its normal", "values": {"valence_offset_eV": 2.9, "conduction_offset_eV": 4.27, "work_of_separation_J_per_m2": 1.2, "shortest_distance_across_A": 2.03, "interface_dipole_eV": -4.25, "alignment": "staggered (type II), with the lower conduction edge in MgPdF₆ and the higher valence edge in Sr₃SiO₅"}, "standard_errors": {}, "definitions": {"valence_offset_eV": "The film's valence edge less the substrate's.", "conduction_offset_eV": "The film's conduction edge less the substrate's.", "work_of_separation_J_per_m2": "The energy to part the interface into two relaxed slabs, with the film still strained.", "shortest_distance_across_A": "The shortest distance between an atom of the substrate and one of the film.", "interface_dipole_eV": "How far joining raises the film's levels against the substrate's, from where a common vacuum level puts them."}, "search": ["the learned potential PET-MAD, with D3's dispersion, relaxed 48 placings of 2 pairs of endings, and has a work of separation of 1.54 J/m² for this one", "MgPdF₆ ends, before relaxing and in one cell of its face, in F, F₂ at 1.2 Å, MgPd at 1.8 Å, F₂ at 2.3 Å (the cut goes through a plane of F₂, and leaves it partly filled, with F)", "Sr₃SiO₅ ends, before relaxing and in one cell of its face, in Sr, Sr₂O₂ at 0.6 Å, Sr at 1.3 Å, O₄ at 1.8 Å (the cut goes through a plane of Sr₂, and leaves it partly filled, with Sr)"], "other_endings": ["in the same DFT with Sr₃SiO₅ ending in Sr₂O₂, Sr₂ at 0.6 Å, O₄ at 1.2 Å, Sr₄Si₄O₄ at 2.4 Å (the cut goes through a plane of Sr₄O₄, and leaves it partly filled, with Sr₂O₂), which ranks 0.16 J/m² behind: valence offset +2.95 eV, conduction offset +4.33 eV, dipole −3.34 eV and work of separation 1.02 J/m², with a bare ionisation energy of 4.72 eV for Sr₃SiO₅ and O–Mg nearest across (its joined cell's furthest atom, of F, moved 0.81 Å; less sure, for a field in a slab)"], "bonding": "shortest distance across 2.03 Å (O–Mg, the film's atom first); contacts within 1.17 times their covalent radii and 0.7 Å of both atoms' shortest: O–Mg 1.9 per nm² at 2.03–2.10 Å, Sr–F 13.6 per nm² at 2.42–2.90 Å", "structure": {"cell_A": [[9.718, 0.0, 0.0], [0.0, 10.617, 0.0], [0.0, 0.0, 56.0]], "symbols": "F F F Mg Pd F F F F F F Mg Pd F F F F F F Mg Pd F F F F F F Mg Pd F F F F F F Mg Pd F F F F F F Mg Pd F F F F F F Mg Pd F F F F F F Mg Pd F F F F F F Mg Pd F F F F F F Mg Pd F F F F F F Mg Pd F F F F F F Mg Pd F F F F F F Mg Pd F F F F F F Mg Pd F F F F F F Mg Pd F F F F F F Mg Pd F F F F F F Mg Pd F F F F F F Mg Pd F F F F F F Mg Pd F F F F F F Mg Pd F F F F F F Mg Pd F F F F F F Mg Pd F F F F F F Mg Pd F F F F F F Mg Pd F F F Sr Sr Sr O O Sr O O O O O O O O Sr Sr Sr Sr Si Si Si Si O O O O O O O O Sr Sr Sr Sr Sr Sr O O O O Sr Sr O O O O O O O O Sr Sr Sr Sr Si Si Si Si O O O O O O O O Sr Sr Sr Sr Sr Sr O O O O Sr Sr O O O O O O O O Sr Sr Sr Sr Si Si Si Si O O O O O O O O Sr Sr Sr Sr Sr Sr O O O O Sr Sr O O O O O O O O Sr Sr Sr Sr Si Si Si Si O O O O O O O O Sr Sr Sr O O Sr", "substrate_atoms": 192, "positions_from_the_learned_potential_A": [[4.17, 2.33, 6.62], [1.55, 3.16, 7.81], [0.88, 0.51, 7.81], [2.35, 4.76, 8.56], [0.01, 2.14, 8.34], [4.02, 3.79, 8.86], [3.32, 1.12, 8.85], [0.72, 1.93, 10.16], [1.63, 4.59, 10.33], [3.96, 0.05, 11.46], [3.24, 2.74, 11.48], [0.0, 1.72, 12.0], [2.42, 4.38, 12.06], [1.61, 0.71, 12.58], [0.87, 3.4, 12.6], [3.17, 4.15, 13.8], [4.12, 1.51, 13.87], [1.56, 2.26, 15.07], [0.82, 4.95, 15.09], [2.43, 3.95, 15.62], [0.0, 1.29, 15.62], [4.04, 2.94, 16.15], [3.3, 0.32, 16.17], [0.74, 1.07, 17.37], [1.69, 3.74, 17.44], [3.99, 4.49, 18.64], [3.25, 1.87, 18.66], [0.0, 0.86, 19.19], [2.43, 3.52, 19.19], [1.61, 5.16, 19.73], [0.87, 2.54, 19.74], [3.17, 3.29, 20.95], [4.12, 0.65, 21.01], [1.56, 1.4, 22.22], [0.82, 4.09, 22.23], [2.44, 3.08, 22.74], [0.01, 0.43, 22.74], [4.0, 2.06, 23.37], [3.3, 4.75, 23.35], [0.84, 0.21, 24.46], [1.6, 2.81, 24.63], [3.77, 3.64, 26.01], [3.12, 0.96, 26.01], [9.63, 10.59, 26.05], [2.22, 2.58, 26.42], [1.23, 4.21, 26.93], [0.7, 1.5, 27.03], [2.82, 2.41, 28.25], [4.17, 7.64, 6.62], [1.55, 8.47, 7.81], [0.88, 5.82, 7.81], [2.35, 10.07, 8.56], [0.01, 7.45, 8.34], [4.02, 9.1, 8.86], [3.32, 6.43, 8.85], [0.72, 7.24, 10.16], [1.63, 9.9, 10.33], [3.96, 5.36, 11.46], [3.24, 8.05, 11.48], [0.0, 7.03, 12.0], [2.42, 9.69, 12.06], [1.61, 6.02, 12.58], [0.87, 8.71, 12.6], [3.17, 9.46, 13.8], [4.12, 6.82, 13.87], [1.56, 7.57, 15.07], [0.82, 10.26, 15.09], [2.43, 9.25, 15.62], [0.0, 6.6, 15.62], [4.04, 8.25, 16.15], [3.3, 5.63, 16.17], [0.74, 6.38, 17.37], [1.69, 9.05, 17.44], [3.99, 9.8, 18.64], [3.25, 7.18, 18.66], [0.0, 6.17, 19.19], [2.43, 8.82, 19.19], [1.61, 10.47, 19.73], [0.87, 7.85, 19.74], [3.17, 8.6, 20.95], [4.12, 5.96, 21.01], [1.56, 6.71, 22.22], [0.82, 9.4, 22.23], [2.44, 8.4, 22.74], [0.01, 5.74, 22.73], [4.0, 7.36, 23.37], [3.29, 10.06, 23.35], [0.87, 5.53, 24.44], [1.59, 8.15, 24.64], [3.82, 9.0, 25.93], [3.11, 6.28, 26.11], [9.59, 5.28, 25.97], [2.26, 8.01, 26.42], [1.36, 9.67, 27.05], [0.72, 6.82, 26.99], [2.93, 7.97, 28.23], [9.03, 2.33, 6.62], [6.41, 3.16, 7.81], [5.74, 0.51, 7.81], [7.21, 4.76, 8.56], [4.87, 2.14, 8.34], [8.88, 3.79, 8.86], [8.18, 1.12, 8.85], [5.58, 1.93, 10.16], [6.49, 4.59, 10.33], [8.82, 0.05, 11.46], [8.1, 2.74, 11.48], [4.86, 1.72, 12.0], [7.28, 4.38, 12.06], [6.47, 0.71, 12.58], [5.73, 3.4, 12.6], [8.02, 4.15, 13.8], [8.98, 1.51, 13.87], [6.42, 2.26, 15.07], [5.68, 4.95, 15.09], [7.29, 3.95, 15.62], [4.86, 1.29, 15.62], [8.9, 2.94, 16.15], [8.16, 0.32, 16.17], [5.59, 1.07, 17.37], [6.55, 3.74, 17.44], [8.84, 4.49, 18.64], [8.11, 1.87, 18.66], [4.86, 0.86, 19.19], [7.29, 3.52, 19.19], [6.47, 5.16, 19.73], [5.73, 2.54, 19.74], [8.02, 3.29, 20.95], [8.98, 0.65, 21.01], [6.42, 1.4, 22.22], [5.68, 4.09, 22.23], [7.28, 3.09, 22.73], [4.85, 0.43, 22.79], [8.9, 2.07, 23.32], [8.2, 4.75, 23.37], [5.46, 0.19, 24.64], [6.5, 2.89, 24.54], [8.82, 3.53, 25.79], [7.98, 0.9, 25.79], [4.79, 10.61, 26.6], [7.23, 2.6, 26.3], [6.42, 4.21, 26.99], [5.62, 1.74, 26.91], [7.83, 2.37, 28.08], [9.03, 7.64, 6.62], [6.41, 8.47, 7.81], [5.74, 5.82, 7.81], [7.21, 10.07, 8.56], [4.87, 7.45, 8.34], [8.88, 9.1, 8.86], [8.18, 6.43, 8.85], [5.58, 7.24, 10.16], [6.49, 9.9, 10.33], [8.82, 5.36, 11.46], [8.1, 8.05, 11.48], [4.86, 7.03, 12.0], [7.28, 9.69, 12.06], [6.47, 6.02, 12.58], [5.73, 8.71, 12.6], [8.02, 9.46, 13.8], [8.98, 6.82, 13.87], [6.42, 7.57, 15.07], [5.68, 10.26, 15.09], [7.29, 9.25, 15.62], [4.86, 6.6, 15.62], [8.9, 8.25, 16.15], [8.16, 5.63, 16.17], [5.59, 6.38, 17.37], [6.55, 9.05, 17.44], [8.84, 9.8, 18.64], [8.11, 7.18, 18.66], [4.86, 6.17, 19.19], [7.29, 8.82, 19.19], [6.47, 10.47, 19.73], [5.73, 7.85, 19.74], [8.02, 8.6, 20.95], [8.98, 5.96, 21.01], [6.42, 6.71, 22.22], [5.68, 9.4, 22.23], [7.29, 8.4, 22.73], [4.85, 5.73, 22.79], [8.9, 7.38, 23.32], [8.2, 10.05, 23.37], [5.47, 5.5, 24.62], [6.57, 8.26, 24.6], [8.87, 8.83, 25.95], [7.96, 6.21, 25.77], [4.81, 5.28, 26.52], [7.25, 7.9, 26.36], [6.43, 9.5, 27.06], [5.6, 7.05, 26.88], [7.78, 7.51, 28.16], [7.15, 5.65, 49.38], [0.14, 8.44, 48.69], [9.7, 2.7, 48.53], [9.14, 0.4, 48.86], [9.2, 6.16, 48.98], [7.0, 0.19, 48.2], [2.1, 1.99, 47.62], [7.34, 3.75, 47.93], [6.41, 7.13, 47.75], [2.2, 9.15, 47.65], [5.8, 1.82, 46.76], [0.8, 3.94, 46.37], [8.15, 9.04, 46.96], [3.4, 7.17, 46.1], [3.83, 0.38, 46.41], [5.05, 5.53, 46.27], [0.38, 0.15, 46.36], [8.88, 5.68, 46.43], [6.81, 8.18, 46.55], [2.22, 8.24, 46.3], [2.08, 2.94, 46.3], [7.03, 2.87, 46.56], [3.42, 3.79, 45.97], [8.32, 1.88, 46.3], [0.78, 7.48, 46.12], [5.7, 9.35, 46.29], [6.81, 3.91, 45.33], [1.84, 1.88, 45.07], [2.36, 9.35, 45.1], [7.07, 7.27, 45.22], [2.09, 5.58, 44.62], [6.93, 0.28, 44.6], [4.51, 8.29, 44.0], [9.36, 8.14, 43.9], [9.4, 2.88, 44.02], [4.54, 3.0, 43.88], [4.54, 0.56, 43.96], [9.35, 5.39, 43.94], [9.34, 10.59, 43.99], [4.59, 5.76, 43.88], [2.1, 0.28, 43.32], [6.96, 5.58, 43.32], [7.2, 1.95, 42.77], [2.34, 3.91, 42.77], [1.86, 7.26, 42.77], [6.71, 9.21, 42.77], [0.82, 1.95, 41.74], [5.68, 3.91, 41.74], [3.38, 9.22, 41.74], [8.23, 7.25, 41.74], [8.75, 0.28, 41.49], [0.3, 5.58, 41.49], [5.16, 0.28, 41.49], [3.9, 5.59, 41.49], [2.1, 8.24, 41.49], [6.96, 8.24, 41.49], [6.96, 2.93, 41.49], [2.1, 2.93, 41.49], [8.23, 3.92, 41.24], [3.37, 1.95, 41.23], [5.68, 7.26, 41.23], [0.82, 9.22, 41.24], [1.86, 3.91, 40.2], [6.72, 1.95, 40.21], [7.2, 9.21, 40.21], [2.34, 7.26, 40.2], [6.96, 5.58, 39.66], [2.1, 0.28, 39.66], [9.39, 8.31, 39.02], [4.53, 8.17, 39.02], [4.53, 2.86, 39.03], [9.39, 3.0, 39.02], [9.39, 0.56, 39.02], [4.53, 5.3, 39.02], [4.53, 10.61, 39.02], [9.39, 5.87, 39.02], [6.96, 0.28, 38.39], [2.1, 5.58, 38.39], [2.34, 1.95, 37.84], [7.2, 3.91, 37.84], [6.72, 7.26, 37.84], [1.86, 9.21, 37.84], [5.68, 1.95, 36.81], [0.82, 3.91, 36.81], [8.24, 9.22, 36.81], [3.37, 7.25, 36.81], [3.89, 0.28, 36.56], [5.16, 5.58, 36.56], [0.3, 0.28, 36.56], [8.75, 5.59, 36.56], [6.96, 8.24, 36.56], [2.1, 8.24, 36.56], [2.1, 2.93, 36.56], [6.96, 2.93, 36.56], [3.37, 3.92, 36.31], [8.23, 1.95, 36.31], [0.82, 7.26, 36.31], [5.68, 9.22, 36.31], [6.71, 3.91, 35.28], [1.86, 1.95, 35.28], [2.34, 9.21, 35.28], [7.2, 7.26, 35.28], [2.12, 5.57, 34.65], [6.95, 0.25, 34.73], [4.48, 8.32, 33.97], [9.4, 8.19, 34.15], [9.36, 2.85, 33.99], [4.56, 2.98, 34.08], [4.48, 0.51, 34.09], [9.46, 5.37, 34.16], [9.39, 0.03, 34.09], [4.51, 5.83, 34.11], [2.07, 0.27, 33.34], [6.95, 5.61, 33.38], [7.12, 1.89, 33.05], [2.5, 3.77, 32.89], [1.83, 7.49, 33.0], [6.64, 9.21, 33.04], [0.81, 1.96, 31.9], [5.59, 3.78, 31.9], [3.52, 9.11, 31.69], [8.32, 7.41, 32.09], [8.74, 0.27, 31.52], [0.2, 5.63, 31.67], [5.22, 0.28, 31.58], [3.98, 5.53, 31.59], [2.1, 8.28, 31.57], [6.97, 8.23, 31.75], [6.99, 2.93, 31.78], [2.1, 2.9, 31.53], [8.21, 3.97, 31.91], [3.28, 1.83, 31.07], [5.76, 7.16, 31.55], [1.03, 9.47, 31.25], [1.85, 4.08, 30.45], [6.9, 1.91, 30.53], [7.0, 9.29, 30.52], [2.14, 7.04, 30.53], [2.31, 0.13, 29.34], [5.34, 8.17, 29.12], [5.18, 2.87, 29.1], [4.49, 5.21, 28.57], [4.48, 10.51, 28.62], [2.22, 5.57, 28.65]], "relaxed_positions_A": [[4.17, 2.33, 6.62], [1.55, 3.16, 7.81], [0.88, 0.51, 7.81], [2.35, 4.76, 8.56], [0.01, 2.14, 8.34], [4.02, 3.79, 8.86], [3.32, 1.12, 8.85], [0.72, 1.93, 10.16], [1.63, 4.59, 10.33], [3.96, 0.05, 11.46], [3.24, 2.74, 11.48], [0.0, 1.72, 12.0], [2.42, 4.38, 12.06], [1.61, 0.71, 12.58], [0.87, 3.4, 12.6], [3.17, 4.15, 13.8], [4.12, 1.51, 13.87], [1.56, 2.26, 15.07], [0.82, 4.95, 15.09], [2.43, 3.95, 15.62], [0.0, 1.29, 15.62], [4.04, 2.94, 16.15], [3.3, 0.32, 16.17], [0.74, 1.07, 17.37], [1.69, 3.74, 17.44], [3.99, 4.49, 18.64], [3.25, 1.87, 18.66], [0.0, 0.86, 19.19], [2.43, 3.52, 19.19], [1.61, 5.16, 19.73], [0.87, 2.54, 19.74], [3.17, 3.29, 20.95], [4.12, 0.65, 21.01], [1.56, 1.4, 22.22], [0.82, 4.09, 22.23], [2.44, 3.08, 22.77], [0.01, 0.43, 22.75], [4.02, 2.06, 23.34], [3.31, 4.76, 23.34], [0.8, 0.21, 24.48], [1.68, 2.88, 24.61], [3.89, 3.54, 26.15], [3.11, 0.96, 26.0], [9.62, 10.61, 26.16], [2.23, 2.6, 26.42], [1.24, 4.22, 26.95], [0.6, 1.68, 26.86], [2.74, 2.33, 28.25], [4.17, 7.64, 6.62], [1.55, 8.47, 7.81], [0.88, 5.82, 7.81], [2.35, 10.07, 8.56], [0.01, 7.45, 8.34], [4.02, 9.1, 8.86], [3.32, 6.43, 8.85], [0.72, 7.24, 10.16], [1.63, 9.9, 10.33], [3.96, 5.36, 11.46], [3.24, 8.05, 11.48], [0.0, 7.03, 12.0], [2.42, 9.69, 12.06], [1.61, 6.02, 12.58], [0.87, 8.71, 12.6], [3.17, 9.46, 13.8], [4.12, 6.82, 13.87], [1.56, 7.57, 15.07], [0.82, 10.26, 15.09], [2.43, 9.25, 15.62], [0.0, 6.6, 15.62], [4.04, 8.25, 16.15], [3.3, 5.63, 16.17], [0.74, 6.38, 17.37], [1.69, 9.05, 17.44], [3.99, 9.8, 18.64], [3.25, 7.18, 18.66], [0.0, 6.17, 19.19], [2.43, 8.82, 19.19], [1.61, 10.47, 19.73], [0.87, 7.85, 19.74], [3.17, 8.6, 20.95], [4.12, 5.96, 21.01], [1.56, 6.71, 22.22], [0.82, 9.4, 22.23], [2.43, 8.39, 22.8], [0.01, 5.74, 22.73], [4.02, 7.36, 23.35], [3.29, 10.08, 23.32], [0.84, 5.53, 24.44], [1.6, 8.17, 24.57], [3.83, 9.09, 25.9], [3.13, 6.1, 26.23], [9.61, 5.35, 26.04], [2.24, 8.08, 26.4], [1.12, 9.85, 27.41], [0.69, 6.85, 27.0], [2.94, 8.08, 28.22], [9.03, 2.33, 6.62], [6.41, 3.16, 7.81], [5.74, 0.51, 7.81], [7.21, 4.76, 8.56], [4.87, 2.14, 8.34], [8.88, 3.79, 8.86], [8.18, 1.12, 8.85], [5.58, 1.93, 10.16], [6.49, 4.59, 10.33], [8.82, 0.05, 11.46], [8.1, 2.74, 11.48], [4.86, 1.72, 12.0], [7.28, 4.38, 12.06], [6.47, 0.71, 12.58], [5.73, 3.4, 12.6], [8.02, 4.15, 13.8], [8.98, 1.51, 13.87], [6.42, 2.26, 15.07], [5.68, 4.95, 15.09], [7.29, 3.95, 15.62], [4.86, 1.29, 15.62], [8.9, 2.94, 16.15], [8.16, 0.32, 16.17], [5.59, 1.07, 17.37], [6.55, 3.74, 17.44], [8.84, 4.49, 18.64], [8.11, 1.87, 18.66], [4.86, 0.86, 19.19], [7.29, 3.52, 19.19], [6.47, 5.16, 19.73], [5.73, 2.54, 19.74], [8.02, 3.29, 20.95], [8.98, 0.65, 21.01], [6.42, 1.4, 22.22], [5.68, 4.09, 22.23], [7.28, 3.08, 22.77], [4.86, 0.43, 22.79], [8.91, 2.07, 23.3], [8.19, 4.77, 23.31], [5.49, 0.23, 24.59], [6.49, 2.9, 24.55], [8.8, 3.63, 25.72], [8.0, 0.91, 25.74], [4.77, 10.61, 26.64], [7.26, 2.62, 26.3], [6.42, 4.21, 27.03], [5.71, 1.68, 26.97], [7.95, 2.39, 28.04], [9.03, 7.64, 6.62], [6.41, 8.47, 7.81], [5.74, 5.82, 7.81], [7.21, 10.07, 8.56], [4.87, 7.45, 8.34], [8.88, 9.1, 8.86], [8.18, 6.43, 8.85], [5.58, 7.24, 10.16], [6.49, 9.9, 10.33], [8.82, 5.36, 11.46], [8.1, 8.05, 11.48], [4.86, 7.03, 12.0], [7.28, 9.69, 12.06], [6.47, 6.02, 12.58], [5.73, 8.71, 12.6], [8.02, 9.46, 13.8], [8.98, 6.82, 13.87], [6.42, 7.57, 15.07], [5.68, 10.26, 15.09], [7.29, 9.25, 15.62], [4.86, 6.6, 15.62], [8.9, 8.25, 16.15], [8.16, 5.63, 16.17], [5.59, 6.38, 17.37], [6.55, 9.05, 17.44], [8.84, 9.8, 18.64], [8.11, 7.18, 18.66], [4.86, 6.17, 19.19], [7.29, 8.82, 19.19], [6.47, 10.47, 19.73], [5.73, 7.85, 19.74], [8.02, 8.6, 20.95], [8.98, 5.96, 21.01], [6.42, 6.71, 22.22], [5.68, 9.4, 22.23], [7.28, 8.4, 22.75], [4.86, 5.73, 22.79], [8.9, 7.37, 23.29], [8.19, 10.07, 23.33], [5.5, 5.5, 24.59], [6.55, 8.28, 24.56], [8.86, 8.86, 25.86], [7.96, 6.23, 25.72], [4.82, 5.28, 26.57], [7.24, 7.93, 26.32], [6.41, 9.52, 27.06], [5.6, 7.06, 26.85], [7.78, 7.56, 28.1], [7.21, 5.64, 49.34], [0.2, 8.44, 48.65], [9.76, 2.69, 48.49], [9.2, 0.4, 48.82], [9.26, 6.15, 48.95], [7.05, 0.18, 48.16], [2.16, 1.99, 47.58], [7.4, 3.74, 47.89], [6.47, 7.13, 47.71], [2.25, 9.15, 47.61], [5.86, 1.81, 46.72], [0.85, 3.93, 46.33], [8.21, 9.03, 46.92], [3.45, 7.17, 46.07], [3.88, 0.37, 46.37], [5.11, 5.53, 46.23], [0.44, 0.14, 46.32], [8.94, 5.67, 46.39], [6.87, 8.18, 46.52], [2.28, 8.24, 46.26], [2.14, 2.94, 46.26], [7.09, 2.86, 46.53], [3.47, 3.79, 45.93], [8.38, 1.87, 46.26], [0.84, 7.47, 46.08], [5.76, 9.35, 46.25], [6.87, 3.9, 45.29], [1.9, 1.87, 45.03], [2.42, 9.35, 45.06], [7.13, 7.26, 45.18], [2.14, 5.58, 44.58], [6.99, 0.28, 44.56], [4.57, 8.29, 43.96], [9.42, 8.14, 43.87], [9.46, 2.88, 43.98], [4.59, 3.0, 43.84], [4.6, 0.55, 43.93], [9.41, 5.39, 43.9], [9.4, 10.58, 43.95], [4.65, 5.75, 43.84], [2.16, 0.27, 43.28], [7.02, 5.58, 43.28], [7.26, 1.95, 42.73], [2.4, 3.9, 42.73], [1.91, 7.26, 42.73], [6.77, 9.21, 42.73], [0.88, 1.94, 41.7], [5.74, 3.91, 41.7], [3.43, 9.22, 41.7], [8.29, 7.25, 41.7], [8.81, 0.27, 41.45], [0.36, 5.58, 41.45], [5.22, 0.27, 41.45], [3.95, 5.58, 41.45], [2.16, 8.24, 41.45], [7.02, 8.23, 41.45], [7.02, 2.93, 41.45], [2.16, 2.92, 41.45], [8.29, 3.91, 41.2], [3.43, 1.94, 41.2], [5.74, 7.25, 41.2], [0.88, 9.22, 41.2], [1.91, 3.9, 40.17], [6.77, 1.95, 40.17], [7.26, 9.21, 40.17], [2.4, 7.26, 40.17], [7.02, 5.58, 39.62], [2.16, 0.27, 39.62], [9.44, 8.3, 38.99], [4.59, 8.16, 38.98], [4.59, 2.86, 38.99], [9.44, 2.99, 38.99], [9.45, 0.55, 38.99], [4.59, 5.3, 38.99], [4.59, 10.61, 38.99], [9.45, 5.86, 38.99], [7.02, 0.27, 38.35], [2.16, 5.58, 38.35], [2.4, 1.95, 37.8], [7.26, 3.9, 37.8], [6.77, 7.26, 37.8], [1.91, 9.21, 37.8], [5.74, 1.94, 36.78], [0.88, 3.91, 36.77], [8.29, 9.22, 36.77], [3.43, 7.25, 36.78], [3.95, 0.27, 36.52], [5.22, 5.58, 36.52], [0.36, 0.27, 36.52], [8.81, 5.58, 36.52], [7.02, 8.24, 36.52], [2.16, 8.23, 36.52], [2.16, 2.93, 36.52], [7.02, 2.92, 36.52], [3.43, 3.91, 36.27], [8.29, 1.94, 36.27], [0.88, 7.25, 36.27], [5.74, 9.22, 36.27], [6.77, 3.9, 35.24], [1.92, 1.95, 35.24], [2.4, 9.21, 35.24], [7.26, 7.26, 35.24], [2.18, 5.56, 34.64], [7.01, 0.25, 34.71], [4.56, 8.32, 33.97], [9.46, 8.19, 34.11], [9.43, 2.82, 33.97], [4.6, 2.99, 34.07], [4.54, 0.5, 34.02], [9.53, 5.35, 34.1], [9.44, 0.05, 34.04], [4.55, 5.81, 34.06], [2.14, 0.28, 33.31], [7.0, 5.59, 33.35], [7.18, 1.85, 32.99], [2.52, 3.76, 32.85], [1.91, 7.43, 33.0], [6.74, 9.22, 33.0], [0.88, 1.93, 31.81], [5.66, 3.78, 31.91], [3.54, 9.13, 31.69], [8.38, 7.37, 32.06], [8.77, 0.26, 31.47], [0.29, 5.6, 31.64], [5.29, 0.27, 31.5], [4.02, 5.52, 31.53], [2.15, 8.26, 31.6], [7.04, 8.22, 31.73], [7.04, 2.92, 31.75], [2.16, 2.9, 31.47], [8.27, 3.96, 31.89], [3.36, 1.85, 31.04], [5.8, 7.16, 31.57], [1.04, 9.43, 31.33], [1.93, 4.09, 30.38], [6.94, 1.94, 30.47], [7.05, 9.25, 30.48], [2.21, 7.06, 30.52], [2.33, 0.03, 29.41], [5.35, 8.13, 29.11], [5.12, 2.86, 29.11], [4.57, 5.25, 28.65], [4.53, 10.53, 28.66], [2.27, 5.67, 28.59]], "largest_force_eV_per_A": 0.06}, "notes_on_the_results": {"warnings": ["MgPdF₆'s bare levels, and so the dipole, are those of its partly filled plane, and may be far from a real surface's. So may the line-up, where the crystals hardly bond.", "The slab of Sr₃SiO₅ carries a field, by which its levels are put 0.24 eV higher at the interface than in its middle. The values are less sure for that.", "Alone, the slab of Sr₃SiO₅ has states deep in its gap, as a face that isn't fully reconstructed does. Its bare levels, the dipole and the work may therefore be far from a real surface's, and so may the line-up where the crystals hardly bond."]}, "run_times": ["structure search with the learned potential PET-MAD and D3 (336 atoms): 1,539 s on 16 vCPUs (AMD EPYC).", "r²SCAN+rVV10 potentials and edges of a bulk crystal in our DFT code, 2 runs (8 to 36 atoms): 10 to 14 s each on 16 vCPUs (AMD EPYC, Intel Xeon).", "HSE06 band edges of a bulk crystal in our DFT code (8 atoms): 21 s on 16 vCPUs (Intel Xeon).", "HSE06 band edges of a bulk crystal in our DFT code (36 atoms): 8 s on 60 vCPUs (AMD EPYC).", "r²SCAN+rVV10 relaxation of a slab in our DFT code, 5 runs (144 to 336 atoms): 111 to 3,947 s each on 16 vCPUs (AMD EPYC).", "r²SCAN+rVV10 single point of a slab in our DFT code, 5 runs (144 to 336 atoms): 67 to 690 s each on 16 vCPUs (AMD EPYC, Intel Xeon)."]}